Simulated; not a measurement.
{"formula": "RaSiO3", "space_group": "P2_12_12_1", "property": "orbital make-up of the electronic states", "method": {"name": "r²SCAN, with Löwdin's projections of the states", "program": "our DFT code", "known_error": "In our tests on 61 crystals, our DFT code and VASP agreed within 0.05 eV on a centre and 1 point on a share nine times in ten, but another choice of orbitals often changes a share by 10 to 60% of itself, and typically moves a centre by 0.1 eV, or by 0.3 for an early metal's d and 0.7 for a metal's p."}, "notes": ["Our DFT code projects the states on free atoms' orbitals, made orthogonal by Löwdin's method, and our own script averages over energy, so counts and shares are approximate.", "A shell's centre is the mean energy of the middle 80% of its filled states, over all its element's atoms, and its marks are the means around their 10% and 90% points. Its count includes its share of the bonds, so a formally empty shell has one too.", "What a shell has below the lowest energy that is counted, as in the 2s bands of N, O and F, is left out, so its count can be short.", "Energies are from the valence-band top, and states are counted down to −12 eV. A shell may have gaps between its marks, so its centre is a mean and needn't be a level. Weight in a distant band can pull a mark far out, and the centre too.", "The shares of the highest filled and the lowest empty state are means over any states that are degenerate with them. Those within 0.3 eV can differ, since a flatter band nearby can outweigh that state.", "The empty d shell of Ra is projected on for the shares, and not for the counts.", "The d shell of Ra is wide enough to take in part of the neighbours' states, so its weight in the filled states can be too high.", "The values leave out spin–orbit coupling.", "The remaining notes are on the crystal's structure and ground state.", "Nearly all the compounds of Ra from which the hull is built are copies of like elements' compounds, so a missing competing phase is likelier than usual.", "The gap in r²SCAN is typically 20 to 30% too narrow, by our tests."], "caution": "Some of these results are doubtful; see the notes after them.", "values": {"filled_shells": {"Si 3p": {"electrons_per_atom": 0.9, "centre_eV": -3.89, "lower_mark_eV": -7.3, "upper_mark_eV": -1.3}, "O 2p": {"electrons_per_atom": 5.2, "centre_eV": -2.01, "lower_mark_eV": -5.6, "upper_mark_eV": -0.3}}, "shares_within_0.3_eV_of_the_valence_band_top_percent": {"O 2p": 94, "Ra 6d": 3, "the rest": 4}, "shares_within_0.3_eV_of_the_conduction_band_bottom_percent": {"Ra 6d": 3, "O 2p": 2, "the rest": 95}, "shares_of_the_highest_filled_state_percent": {"O 2p": 95, "Ra 6d": 1, "the rest": 3}, "shares_of_the_lowest_empty_state_percent": {"Ra 6d": 2, "the rest": 97}}, "structure": {"cell": {"a": 4.68, "b": 5.761, "c": 12.656}, "sites": [["Ra", "4a", 0.2319, 0.1923, 0.1443], ["Si", "4a", 0.1791, 0.7933, 0.9271], ["O", "4a", 0.1664, 0.276, 0.5413], ["O", "4a", 0.2415, 0.6039, 0.8374], ["O", "4a", 0.2428, 0.059, 0.8979]], "relaxed_in": "r²SCAN", "starting_structure": "a guess, made by putting other elements into another crystal's structure, with its cell estimated from like compounds, by learned potentials and a fit to DFT's volumes"}, "ground_state": {"method": "r²SCAN", "program": "our DFT code", "energy_above_hull_meV_per_atom": 0, "magnetic_order": "none"}, "notes_on_the_results": {"notes": ["The rest of the states lies in shells that aren't named, such as most elements' outer s, or in no orbital, as between the atoms. At the conduction-band bottom it is so large that the named shells are a poor description. Most metals' empty p shells aren't projected on, so their neighbours' counts and shares take in part of that weight."]}, "run_times": {"this_property": ["Our DFT code, r²SCAN single point with density of states, 2 runs (20 atoms, 90 k-points, 600-point k-mesh for the density of states): 81 s to 1.8 min each on 16 vCPUs (Intel Xeon).", "Of these, the runs added for the analysis of the shells (methods run: r²SCAN) used 22 vCPU-minutes.", "Of these, the runs added for the analysis of the band edges (methods run: r²SCAN) used 28 vCPU-minutes.", "A calculation may also rest on runs that weren't added for it."]}}